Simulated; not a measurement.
{"series": "Local modes of C_Si–C_Si(+1) across hosts", "what_changes": "the host", "about": "These values are gathered from the members' own records, and the series may have further members that aren't given here. A pair of members is compared in the methods that have both. The methods disagree on it if two put it in opposite orders, each by more than any stated margin, and it's otherwise too close to tell if one is within that margin. Signs are counted likewise. A percentage is null where the mean size is within the margin. Agreement between methods doesn't show that they're right.", "quantities": [{"quantity": "the harmonic wavenumber of the highest local vibrational mode of the defect's light atoms and their neighbours, in cm⁻¹", "methods_and_checks": ["Plane-wave PAW DFT in VASP, by finite displacements, in cells of 64 to 224 sites. Each method relaxes the defect itself, on one fixed lattice. A mode counts as local only outside the host's phonon bands, so a defect with none may still vibrate faster than one whose mode lies in a gap between them. Another method's value is for the mode that is highest in r²SCAN, though it may not be that method's own highest. It's r²SCAN's value times their ratio, which may be from a smaller cell or fewer k-points. A small v is a vacancy. For modes of heavier atoms, r²SCAN passed a check against 45 measured lines in semiconductors, with none in an oxide. It found no mode for one. Its harmonic values of the rest were 2.0% off on average and 9% at worst, and its changes between defects in one host were 8% off, with the right sign in 269 of the 270 that were over 3%. HSE06 was about 2% off, and PBEsol and RPBE 3 to 4% too low."], "members": [{"member": "3C-SiC", "note": "In r²SCAN it lies 3% above the host's phonon bands, but so near them that the longest longitudinal optical waves, which the cell lacks, may reach it. The light atom with the largest share is C (52%), which is nearest to C at 1.54 Å and C at 1.54 Å.", "r²SCAN": 994.0, "HSE06": 1029.0, "PBEsol": 994.0, "RPBE": 987.0}, {"member": "4H-SiC", "note": "In r²SCAN it lies 5% above the host's phonon bands, but so near them that the longest longitudinal optical waves, which the cell lacks, may reach it. The light atom with the largest share is C (54%), which is nearest to C at 1.53 Å and C at 1.53 Å.", "r²SCAN": 1002.0, "HSE06": 1039.0, "PBEsol": 1006.0, "RPBE": 999.0}, {"member": "α-quartz SiO₂", "note": "In r²SCAN it lies 44% above the host's phonon bands. The light atom with the largest share is C (64%), which is nearest to O at 1.20 Å and O at 1.33 Å.", "r²SCAN": 1771.0, "HSE06": 1824.0, "PBEsol": 1723.0, "RPBE": 1726.0}, {"member": "β-Si₃N₄", "note": "In r²SCAN it lies 16% above the host's phonon bands. The light atom with the largest share is C (62%), which is nearest to N at 1.37 Å and N at 1.41 Å.", "r²SCAN": 1303.0, "HSE06": 1336.0, "PBEsol": 1304.0, "RPBE": 1299.0}], "agreement": {"margin": 10.0, "all methods": {"on_each_member's_sign": {"agree": 4, "disagree": 0}, "on_each_pair's_order": {"agree": 5, "disagree": 0, "too_close_to_tell": 1}}, "HSE06 against r²SCAN": {"on_each_member's_sign": {"agree": 4, "disagree": 0}, "on_each_pair's_order": {"agree": 5, "disagree": 0, "too_close_to_tell": 1}, "mean_difference": 39.5, "mean_absolute_difference_as_percent_of_the_mean_size": 3.1, "mean_absolute_difference_in_changes_between_members_as_percent_of_their_mean_size": 2.4}, "PBEsol against r²SCAN": {"on_each_member's_sign": {"agree": 4, "disagree": 0}, "on_each_pair's_order": {"agree": 5, "disagree": 0, "too_close_to_tell": 1}, "mean_difference": -10.8, "mean_absolute_difference_as_percent_of_the_mean_size": 1.0, "mean_absolute_difference_in_changes_between_members_as_percent_of_their_mean_size": 6.0}, "RPBE against r²SCAN": {"on_each_member's_sign": {"agree": 4, "disagree": 0}, "on_each_pair's_order": {"agree": 5, "disagree": 0, "too_close_to_tell": 1}, "mean_difference": -14.8, "mean_absolute_difference_as_percent_of_the_mean_size": 1.2, "mean_absolute_difference_in_changes_between_members_as_percent_of_their_mean_size": 4.9}}}]}